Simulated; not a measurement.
{"series": "Paramagnetic pairs with Al on a site of B in bulk hexagonal BN, at the charge +1", "what_changes": "its partner (a small v is a vacancy)", "about": "These values are gathered from the members' own records, and the series may have further members that aren't given here. A pair of members is compared in the methods that have both. The methods disagree on it if two put it in opposite orders, each by more than any stated margin, and it's otherwise too close to tell if one is within that margin. Signs are counted likewise. A percentage is null where the mean size is within the margin. Agreement between methods doesn't show that they're right.", "quantities": [{"quantity": "the principal hyperfine coupling of ¹¹B, for the shell and along the axis where it's largest in HSE06, in MHz", "methods_and_checks": ["These are calculated by DFT in VASP, in HSE06, a dielectric-dependent PBE0, r²SCAN and PBEsol, all at HSE06's static structure, with no spin–orbit coupling. Even in the hybrids, a small isotropic part can be off by tens of per cent or more for that reason, as each record's tests on radicals show. Each cell has one k-point. For the same spin density a coupling goes as 1/S. Against measured couplings, HSE06's median error in size was 7% for nuclei other than transition-metal guests' own, which passed our check, and 39% for those, which missed it: d³ and d⁵ ions were too small, and the d⁷ and d⁸ ions of Co, Ni and Cu too large."], "members": [{"member": "Al_B, S = 1/2", "HSE06": -28.6, "DD-PBE0": -29.0, "r²SCAN": -30.4, "PBEsol": -19.2}, {"member": "B_N, S = 1/2", "HSE06": 252.0, "DD-PBE0": 252.0, "r²SCAN": 281.0, "PBEsol": 238.0}, {"member": "Be_B, S = 1", "HSE06": -14.8, "DD-PBE0": -15.4, "r²SCAN": -12.3, "PBEsol": -7.42}, {"member": "N_B, S = 1/2", "HSE06": -4.59, "DD-PBE0": -4.59, "r²SCAN": -4.94, "PBEsol": -3.91}], "agreement": {"margin": 1.0, "all methods": {"on_each_member's_sign": {"agree": 4, "disagree": 0}, "on_each_pair's_order": {"agree": 6, "disagree": 0}}, "DD-PBE0 against HSE06": {"on_each_member's_sign": {"agree": 4, "disagree": 0}, "on_each_pair's_order": {"agree": 6, "disagree": 0}, "mean_difference": -0.25, "mean_absolute_difference_as_percent_of_the_mean_size": 0.3, "mean_absolute_difference_in_changes_between_members_as_percent_of_their_mean_size": 0.3}, "r²SCAN against HSE06": {"on_each_member's_sign": {"agree": 4, "disagree": 0}, "on_each_pair's_order": {"agree": 6, "disagree": 0}, "mean_difference": 7.34, "mean_absolute_difference_as_percent_of_the_mean_size": 11.2, "mean_absolute_difference_in_changes_between_members_as_percent_of_their_mean_size": 11.2}, "PBEsol against HSE06": {"on_each_member's_sign": {"agree": 4, "disagree": 0}, "on_each_pair's_order": {"agree": 6, "disagree": 0}, "mean_difference": 0.865, "mean_absolute_difference_as_percent_of_the_mean_size": 10.5, "mean_absolute_difference_in_changes_between_members_as_percent_of_their_mean_size": 9.0}}}, {"quantity": "the principal hyperfine coupling of ¹⁴N, for the shell and along the axis where it's largest in HSE06, in MHz", "methods_and_checks": ["These are calculated by DFT in VASP, in HSE06, a dielectric-dependent PBE0, r²SCAN and PBEsol, all at HSE06's static structure, with no spin–orbit coupling. Even in the hybrids, a small isotropic part can be off by tens of per cent or more for that reason, as each record's tests on radicals show. Each cell has one k-point. For the same spin density a coupling goes as 1/S. Against measured couplings, HSE06's median error in size was 7% for nuclei other than transition-metal guests' own, which passed our check, and 39% for those, which missed it: d³ and d⁵ ions were too small, and the d⁷ and d⁸ ions of Co, Ni and Cu too large."], "members": [{"member": "Al_B, S = 1/2", "HSE06": 91.7, "DD-PBE0": 92.6, "r²SCAN": 104.0, "PBEsol": 64.8}, {"member": "B_N, S = 1/2", "HSE06": 5.78, "DD-PBE0": 5.75, "r²SCAN": 7.1, "PBEsol": 5.26}, {"member": "Be_B, S = 1", "HSE06": 45.4, "DD-PBE0": 45.9, "r²SCAN": 52.6, "PBEsol": 32.9}, {"member": "N_B, S = 1/2", "HSE06": 107.0, "DD-PBE0": 108.0, "r²SCAN": 114.0, "PBEsol": 77.5}], "agreement": {"margin": 1.0, "all methods": {"on_each_member's_sign": {"agree": 4, "disagree": 0}, "on_each_pair's_order": {"agree": 6, "disagree": 0}}, "DD-PBE0 against HSE06": {"on_each_member's_sign": {"agree": 4, "disagree": 0}, "on_each_pair's_order": {"agree": 6, "disagree": 0}, "mean_difference": 0.592, "mean_absolute_difference_as_percent_of_the_mean_size": 1.0, "mean_absolute_difference_in_changes_between_members_as_percent_of_their_mean_size": 1.0}, "r²SCAN against HSE06": {"on_each_member's_sign": {"agree": 4, "disagree": 0}, "on_each_pair's_order": {"agree": 6, "disagree": 0}, "mean_difference": 6.96, "mean_absolute_difference_as_percent_of_the_mean_size": 11.1, "mean_absolute_difference_in_changes_between_members_as_percent_of_their_mean_size": 9.5}, "PBEsol against HSE06": {"on_each_member's_sign": {"agree": 4, "disagree": 0}, "on_each_pair's_order": {"agree": 6, "disagree": 0}, "mean_difference": -17.4, "mean_absolute_difference_as_percent_of_the_mean_size": 27.8, "mean_absolute_difference_in_changes_between_members_as_percent_of_their_mean_size": 29.0}}}]}